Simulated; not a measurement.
{"series": "Core-level shifts of the host's atoms around a guest on a site of Al next to Zn on a site of Al in α-Al₂O₃", "what_changes": "the guest and the charge, and with them at times the shape or the kind of site", "about": "These values are gathered from the members' own records, and the series may have further members that aren't given here. A pair of members is compared in the methods that have both. The methods disagree on it if two put it in opposite orders, each by more than any stated margin, and it's otherwise too close to tell if one is within that margin. Signs are counted likewise. A percentage is null where the mean size is within the margin. Agreement between methods doesn't show that they're right.", "quantities": [{"quantity": "the O 1s shift of any O that is bonded to H, or else of the defect's own O, or else of the one whose bonds it changes most, or if our count of bonds finds none, of the one within 5.5 Å that has the largest initial-state shift, against its own site in the perfect crystal (or, if it's on none, the mean of the sites), in eV", "methods_and_checks": ["Each is a ΔSCF shift in VASP, with a whole core hole, on r²SCAN's structure in a cell of 190 sites, and is positive for a higher binding energy. A small v is a vacancy. This method missed its lab check: r²SCAN's shifts of hosts' atoms were a mean 56% off those measured for the same bonds at surfaces, at interfaces and in films, mostly too large at charged defects and too small at neutral ones, and its shifts of guests were 89% off. That of Si–H in silicon had the wrong sign, and no metal's line was checked."], "members": [{"member": "C_Al–Zn_Al(0)", "note": "The O is on or near a site of its own, 1.3 Å from the nearest part of the defect, and has 1 C at 1.28 Å, 1 Zn at 2.06 Å and 1 Al at 2.20 Å. Another O's initial-state shift in r²SCAN is the other way, -1.18 eV against this one's +2.31.", "r²SCAN": 2.19, "HSE06": 2.21, "PBEsol": 2.06}, {"member": "Ga_Al–Zn_Al(-1)", "note": "The O is on or near a site of its own, 1.9 Å from the nearest part of the defect, and has 2 Al at 1.80 to 1.88 Å, 1 Zn at 1.94 Å and 1 Ga at 2.00 Å.", "r²SCAN": -0.88, "HSE06": -0.86, "PBEsol": -0.84}, {"member": "Ge_Al–Zn_Al(0)", "note": "The O is on or near a site of its own, 1.9 Å from the nearest part of the defect, and has 2 Al at 1.84 to 1.86 Å, 1 Ge at 1.91 Å and 1 Zn at 2.26 Å.", "r²SCAN": -0.16, "HSE06": -0.14, "PBEsol": -0.17}, {"member": "Hf_Al–Zn_Al(0)", "note": "The O is on or near a site of its own, 2.0 Å from the nearest part of the defect, and has 2 Al at 1.84 Å, 1 Hf at 2.05 Å and 1 Zn at 2.31 Å. Another O's initial-state shift in r²SCAN is the other way, +0.30 eV against this one's -0.08.", "r²SCAN": -0.4, "HSE06": -0.37, "PBEsol": -0.4}, {"member": "La_Al–Zn_Al(-1)", "note": "The O is on or near a site of its own, 2.1 Å from the nearest part of the defect, and has 2 Al at 1.78 to 1.88 Å, 1 Zn at 2.07 Å and 1 La at 2.12 Å.", "r²SCAN": -1.51, "HSE06": -1.48, "PBEsol": -1.43}, {"member": "Si_Al–Zn_Al(0)", "note": "The O is on or near a site of its own, 1.8 Å from the nearest part of the defect, and has 1 Si at 1.82 Å, 2 Al at 1.84 to 1.88 Å and 1 Zn at 2.25 Å.", "r²SCAN": -0.04, "HSE06": -0.03, "PBEsol": -0.05}, {"member": "Y_Al–Zn_Al(-1)", "note": "The O is on or near a site of its own, 2.0 Å from the nearest part of the defect, and has 2 Al at 1.75 to 1.83 Å, 1 Y at 2.04 Å and 1 Zn at 2.18 Å.", "r²SCAN": -1.37, "HSE06": -1.33, "PBEsol": -1.32}], "agreement": {"margin": 0.1, "all methods": {"on_each_member's_sign": {"agree": 6, "disagree": 0, "too_close_to_tell": 1}, "on_each_pair's_order": {"agree": 21, "disagree": 0}}, "HSE06 against r²SCAN": {"on_each_member's_sign": {"agree": 6, "disagree": 0, "too_close_to_tell": 1}, "on_each_pair's_order": {"agree": 21, "disagree": 0}, "mean_difference": 0.0243, "mean_absolute_difference_as_percent_of_the_mean_size": 2.6, "mean_absolute_difference_in_changes_between_members_as_percent_of_their_mean_size": 0.8}, "PBEsol against r²SCAN": {"on_each_member's_sign": {"agree": 6, "disagree": 0, "too_close_to_tell": 1}, "on_each_pair's_order": {"agree": 21, "disagree": 0}, "mean_difference": 0.00286, "mean_absolute_difference_as_percent_of_the_mean_size": 4.9, "mean_absolute_difference_in_changes_between_members_as_percent_of_their_mean_size": 5.5}}}]}